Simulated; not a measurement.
{"formula": "Ba2MgIr4Si4", "space_group": "Cmcm", "property": "plasma frequency and Fermi velocity", "method": {"name": "r²SCAN", "program": "The DFT code and BoltzTraP2 26.3.1", "known_error": "In our tests on 28 metals, its plasma frequencies missed the measured ones by 13% in the median and were mostly too high, most of all in the magnets Fe and FeSn, at 1.7 and 2.6 times the measured."}, "notes": ["BoltzTraP2 interpolated the bands from 616 irreducible k-points. The sums over the Fermi surface are at 300 K, without spin–orbit coupling. The plasma frequency is Drude's, unscreened. All electrons are taken to have one mean free path λ, which isn't calculated. Correlations that make electrons heavier are left out."], "values": {"plasma_frequency_eV": 2.19, "rms_fermi_velocity_1e5_m_per_s": 2.87, "resistivity_times_mean_free_path_1e-16_ohm_m2": 32.5, "lowest_plasma_frequency_eV": 1.0, "highest_plasma_frequency_eV": 2.62, "resistivity_times_mean_free_path_along_best_axis_1e-16_ohm_m2": 23.6, "resistivity_times_mean_free_path_along_worst_axis_1e-16_ohm_m2": 110}, "structure": {"cell": {"a": 10.83, "b": 7.104, "c": 11.341}, "sites": [["Ba", "8e", 0.2017, 0, 0], ["Mg", "4c", 0, 0.0252, 0.25], ["Ir", "8f", 0, 0.3206, 0.6274], ["Ir", "8g", 0.1314, 0.3711, 0.25], ["Si", "8f", 0, 0.3502, 0.0785], ["Si", "8g", 0.1837, 0.7057, 0.25]], "relaxed_in": "r²SCAN", "starting_structure": "a guess, made by putting other elements into another crystal's structure, and relaxing or resizing it with learned potentials"}, "ground_state": {"method": "r²SCAN", "program": "dft", "energy_above_hull_meV_per_atom": 15, "magnetic_order": "none"}, "notes_on_the_results": {"notes": ["The plasma frequency is 2.62 eV along c, 2.55 along a and 1.00 along b, with a root mean square of 2.19. On their own k-mesh, these sums have 0.44 states per eV and atom at the Fermi level.", "The resistivity times λ is 23.6 × 10⁻¹⁶ Ω m² along c, 24.6 along a and 110 along b, with a harmonic mean of 32.5."]}, "run_times": {"this_property": ["r²SCAN single point with band energies, 7 runs (22 atoms, 108 k-points): from 12 s (bands at 40 k-points) to 2.0 min (bands at 320 k-points) on 16 vCPUs, summing to 6.8 min.", "BoltzTraP2, band interpolation and Boltzmann transport, 4 runs (22 atoms, 7 bands): from 4 s (40 irreducible k-points) to 6 s (616 irreducible k-points) on 4 vCPUs (AMD EPYC), summing to 18 s.", "Together these used 1.8 vCPU-hours."]}}